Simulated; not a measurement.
{"property": "segregation of a dopant, solute or vacancy to a planar fault", "host": "Ir", "host_structure": "fcc", "fault": "top of the slip by 1/6[1 1 -2] on (1 1 1)", "guest": "Pd on a site of Ir", "series": ["Guests on sites of Ir at the top of the slip by 1/6[1 1 -2] on (1 1 1) in fcc Ir"], "definition": "A segregation energy is that of the cell with the guest at a site, less that with it at the reference, 10.0 Å from the fault's middle. A negative one means that the fault binds the guest. The crystal has slipped by 0.58 of the vector, where its energy is highest, so a negative one lowers the barrier to slip.", "method": "r²SCAN, with plane waves and PAW, in a fixed periodic cell of 120 sites, in which the faults lie 22 Å apart and the guest 9.4 Å from its images. The learned potential PET-MAD, which knows no charge, relaxed 15 starts, with the guest or its neighbours pushed off each site. r²SCAN relaxed every atom, from each ideal site, keeping each start's symmetry, with each atomic plane's centre held sideways. The plane waves faded out smoothly about a cutoff of 570 eV, with Gaussian smearing of 0.2 eV, and energies are taken to zero width. It was relaxed on 4×4×1 k-points, and its energy is on 7×7×2. The DFT code's search for lower electronic states ran on each final structure, on the coarser mesh, and included magnetic ones. PBEsol and RPBE repeated the main sites as single points on r²SCAN's structures, at 360 and 360 eV. The structures were scaled by 0.996 for PBEsol and 1.011 for RPBE, which brings the pure host to that functional's own volume. There is no spin–orbit coupling, and no vibration or temperature. Neighbours are listed out to 3.32 Å, or to 1.22 times the nearest one's distance if that is more.", "known_errors": "These segregation energies haven't been checked against measurements. Wider or longer cells, or denser k-meshes, moved the energies of ten substitutional solutes in nonmagnetic elemental metals by 0.005 eV (5%) on average, and at most by 0.02. Larger cells weren't tried in compounds. A search with three times the starts and no symmetry changed one of 13 cases drawn at random, none of them an interstitial, by over 0.01 eV. That was Ni in TiN, by 0.06, which can leave its site in several directions. A metal's expansion is an estimate, corrected by the finer mesh's stress and a guessed stiffness, and can differ by 0.05 Å from its relaxed structure's.", "segregation_energy_on_the_site_nearest_the_fault's_middle_eV": {"r2SCAN": -0.219, "PBEsol": -0.204, "RPBE": -0.199}, "agreement": "The methods agree on the sign. They span 0.02, or 10% of their mean size.", "sites": [{"height_ang": -1.16, "segregation_energy_eV": {"r2SCAN": -0.219, "PBEsol": -0.204, "RPBE": -0.199}, "r2SCAN": {"without_the_guest": {"neighbours_ang": "2 Ir at 2.695, 3 Ir at 2.707, 6 Ir at 2.719, 1 Ir at 3.220", "bader_charge_e": -0.02}, "neighbours_ang": "2 Ir at 2.701, 2 Ir at 2.721, 5 Ir at 2.745, 1 Ir at 2.749, 1 Ir at 2.777, 1 Ir at 3.189", "move_off_the_site_ang": 0.04, "bader_charge_e": 0.04, "segregation_on_the_coarser_mesh_eV": -0.209}}, {"height_ang": -3.37, "segregation_energy_eV": {"r2SCAN": 0.05, "PBEsol": 0.056, "RPBE": 0.053}, "r2SCAN": {"without_the_guest": {"neighbours_ang": "3 Ir at 2.707, 9 Ir at 2.718", "bader_charge_e": 0.02}, "neighbours_ang": "1 Ir at 2.725, 7 Ir at 2.732, 2 Ir at 2.736, 2 Ir at 2.748", "move_off_the_site_ang": 0.02, "bader_charge_e": 0.06, "segregation_on_the_coarser_mesh_eV": 0.047}}, {"height_ang": -5.58, "segregation_energy_eV": {"r2SCAN": 0.028}, "r2SCAN": {"without_the_guest": {"neighbours_ang": "12 Ir at 2.718", "bader_charge_e": 0.0}, "neighbours_ang": "9 Ir at 2.738, 3 Ir at 2.743", "move_off_the_site_ang": 0.0, "bader_charge_e": 0.05, "segregation_on_the_coarser_mesh_eV": 0.027}}, {"height_ang": -7.8, "segregation_energy_eV": {"r2SCAN": 0.003}, "r2SCAN": {"without_the_guest": {"neighbours_ang": "12 Ir at 2.719", "bader_charge_e": 0.0}, "neighbours_ang": "7 Ir at 2.738, 5 Ir at 2.743", "move_off_the_site_ang": 0.0, "bader_charge_e": 0.05, "segregation_on_the_coarser_mesh_eV": -0.005}}, {"height_ang": -10.02, "role": "the reference", "stands_at_eV": 0.0, "r2SCAN": {"without_the_guest": {"neighbours_ang": "12 Ir at 2.719", "bader_charge_e": 0.0}, "neighbours_ang": "6 Ir at 2.738, 6 Ir at 2.742", "move_off_the_site_ang": 0.0, "bader_charge_e": 0.05}}], "change_in_the_fault's_energy_for_each_percent_of_those_sites_mJ_per_m2": {"about": "It's an estimate for dilute guests spread at random, with no segregation. One part sums the energies on the 6 atomic planes of Ir nearest the fault, and is uncertain by about 0.8, from the reference alone. The other is from the fault's own stress, as each per cent changes the lattice by +0.012%, taken as alike along all axes.", "r2SCAN": -7.1, "its_parts": {"from_the_sites": -7.1, "from_the_lattice": 0.0}}, "relaxation_volume_at_the_reference_from_the_cell's_pressure_r2SCAN_ang3": 0.5, "clean_fault_r2SCAN": {"energy_mJ_per_m2": 730, "expansion_along_the_normal_ang": 0.07, "volume_for_each_site_ang3": 14.26}, "perfect_crystal_r2SCAN": {"space_group": "Fm-3m (225)", "unstrained_cell_to_which_the_indices_refer": {"a_ang": 3.845, "b_ang": 3.845, "c_ang": 3.845, "alpha": 90.0, "beta": 90.0, "gamma": 90.0}, "bulk_modulus_at_fixed_shape_and_sites_GPa": 377}, "structures_r2SCAN": {"about": "The atoms are those nearest the guest, in Å from it, with z along the fault's normal.", "cell_ang": [[8.157, -4.709, 0.0], [0.0, 9.419, 0.0], [-0.571, 1.24, 22.269]], "at_a_height_of_-1.16_ang": ["Pd 0.000 0.000 0.000", "Ir -0.594 1.246 2.322", "Ir 0.782 -1.139 2.321", "Ir 1.350 2.362 -0.032", "Ir 2.721 -0.013 -0.032", "Ir -0.016 1.569 -2.251", "Ir 1.352 -0.799 -2.251", "Ir -1.379 -2.375 -0.038", "Ir -2.746 -0.008 -0.039", "Ir -1.393 2.367 -0.034", "Ir 1.354 -2.392 -0.034", "Ir -1.386 -0.801 -2.270", "Ir -1.936 -1.118 2.274", "Ir 2.123 1.225 2.279", "Ir 2.695 1.556 -2.234", "Ir -2.723 1.557 -2.232", "Ir -0.013 -3.139 -2.232", "Ir -3.299 1.232 2.284", "Ir -0.583 -3.474 2.285", "Ir 0.774 3.584 2.288", "Ir 3.490 -1.122 2.289", "Ir -0.586 -0.340 4.491", "Ir -1.946 3.588 2.293", "Ir 2.136 -3.481 2.292", "Ir 4.062 2.344 -0.035", "Ir -0.015 4.696 -0.035", "Ir 4.061 -2.362 -0.035", "Ir 4.066 -0.794 -2.242", "Ir -1.371 3.917 -2.242", "Ir 2.706 -3.147 -2.242"], "at_the_reference": ["Pd 0.000 0.000 0.000", "Ir -1.368 -2.370 0.000", "Ir 1.369 2.370 0.000", "Ir 2.738 0.000 0.000", "Ir 1.369 -2.371 0.001", "Ir -2.738 0.000 0.001", "Ir -1.369 2.371 0.001", "Ir 1.370 -0.789 -2.239", "Ir 0.000 -1.581 2.239", "Ir 0.000 1.582 -2.239", "Ir -1.369 0.791 2.240", "Ir -1.370 -0.791 -2.240", "Ir 1.371 0.792 2.240", "Ir 2.711 -1.565 2.214", "Ir -2.711 1.566 -2.214", "Ir 2.711 1.566 -2.214", "Ir -2.712 -1.566 2.214", "Ir 0.000 -3.131 -2.214", "Ir 0.000 3.132 2.214", "Ir -4.078 -2.354 0.001", "Ir 0.000 -4.709 0.001", "Ir -4.078 2.355 0.001", "Ir 4.079 -0.787 -2.221", "Ir -2.721 -3.138 -2.221", "Ir 2.721 -3.139 -2.221", "Ir -4.078 0.788 2.221", "Ir 2.721 3.139 2.222", "Ir -1.358 3.926 -2.221", "Ir 1.358 -3.926 2.221", "Ir -2.721 3.139 2.221"]}, "run_times": ["r²SCAN relaxation of the perfect crystal, in the DFT code (1 atoms): 14 s on 8 vCPUs (AMD EPYC).", "r²SCAN single points of the perfect crystal, in the DFT code (10 atoms): 239 s on 8 vCPUs (AMD EPYC).", "r²SCAN relaxations and single points along a slip, in the DFT code, 2 runs (10 atoms): 245 to 1,993 s each on 16 vCPUs (AMD EPYC).", "a search of a guest's sites and forms on the learned potential PET-MAD (120 atoms): 43 s on 16 vCPUs (Intel Xeon).", "r²SCAN runs of the wide cell without a guest, in the DFT code, 2 runs (120 atoms): 280 to 1,418 s each on 16 vCPUs (AMD EPYC).", "r²SCAN relaxation and single point of a guest at one site, in the DFT code, 5 runs (120 atoms): 1,249 to 5,536 s each on 32 vCPUs (AMD EPYC, Intel Xeon).", "PBEsol search for the perfect crystal's volume, in the DFT code (1 atoms): 5 s on 8 vCPUs (AMD EPYC).", "PBEsol single points on r²SCAN's structures, in the DFT code, 3 runs (120 atoms): 1,442 to 2,161 s each on 16 vCPUs (AMD EPYC 9755, Intel Xeon).", "RPBE search for the perfect crystal's volume, in the DFT code (1 atoms): 4 s on 8 vCPUs (AMD EPYC).", "RPBE single points on r²SCAN's structures, in the DFT code, 3 runs (120 atoms): 593 to 755 s each on 16 vCPUs (AMD EPYC, AMD EPYC 9R45)."]}